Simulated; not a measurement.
{"formula": "Y7Ni16", "space_group": "I-42m", "property": "magnetic ground state among collinear orders", "method": {"name": "r²SCAN", "program": "dft", "known_error": "On metals of V to Ni other than oxides and halides in our tests, it told rightly whether a magnet has a net moment or is an antiferromagnet in 82 of 96, made strong magnets' net moments 14% too large on average, and gave moments to 13 of 22 that have no magnetic order. Its competing phases and elements may have used any of our builds. Put on one zero, their energies agreed within 0.13 meV per atom in nine of ten, but about one magnetic run in fifty ended in another state."}, "notes": ["The moments are spins alone, and a site's is that within a sphere whose radius is about 0.4 of its atom's shortest bond.", "A label such as Ni1 counts that element's sites, in the structure's order.", "Moments that are too large can reverse the polarisation's sign, as they do in iron.", "In our tests r²SCAN made most magnetic metals' net moments too large, a few by over half. A weak moment can be several times too large, and even a large one may not be real."], "caution": "Some of these results are doubtful; see the notes after them.", "values": {"magnetic_order": "ferromagnetic", "kind_of_order_is_decided_in_this_method": false, "net_moment_μB_per_formula_unit": 0.76, "magnetisation_T": 0.025, "site_moments_μB": {"Ni1": 0.1, "Ni2": 0.06, "Ni3": 0.06}, "spin_polarisation_at_fermi_level_percent": -19}, "structure": {"cell": {"a": 7.083, "c": 14.08}, "sites": [["Y", "2a", 0, 0, 0], ["Y", "4d", 0, 0.5, 0.25], ["Y", "8i", 0.1983, 0.1983, 0.398], ["Ni", "8i", 0.1196, 0.1196, 0.1874], ["Ni", "8i", 0.1381, 0.1381, 0.6975], ["Ni", "16j", 0.114, 0.366, 0.0668]], "relaxed_in": "r²SCAN", "starting_structure": "a guess, made by putting other elements into another crystal's structure, and relaxing or resizing it with learned potentials"}, "ground_state": {"method": "r²SCAN", "program": "dft", "energy_above_hull_meV_per_atom": 1}, "notes_on_the_results": {"notes": ["The polarisation is averaged over about 0.1 eV, and is negative since it favours the minority spin.", "The magnetic order is undecided, since the lowest states are too close to rank with confidence. One of them has no moments, and the values are for another. DFT often gives a metal weak moments that the real one lacks, so this one's may not be real.", "This is the lowest state found from 12 collinear starts. With the full k-points, and relaxed only where that promised a gain, the best other state, which has no moments, lies 0.3 meV per Ni higher."]}}